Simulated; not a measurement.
{"property": "segregation of a dopant, solute or vacancy to a planar fault", "host": "Si", "host_structure": "diamond-cubic", "fault": "coherent twin boundary on (1 1 1)", "guest": "Ga on a site of Si, at a charge of −1", "series": ["Guests on sites of Si at the coherent twin boundary on (1 1 1) in diamond-cubic Si"], "definition": "A segregation energy is that of the cell with the guest at a site, less that with it at the reference, 8.2 Å from the fault's middle. A negative one means that the fault binds the guest. The cell has a uniform background of opposite charge, and no free carriers. The record is for this charge alone, which needn't be the stable one.", "method": "r²SCAN in VASP 6.6.1, with plane waves and PAW, in a fixed periodic cell of 288 sites, in which the faults lie 19 Å apart and the guest 13.3 Å from its images. The learned potential PET-MAD, which knows no charge, relaxed 24 starts, with the guest or its neighbours pushed off each site. r²SCAN relaxed every atom, from each ideal site, shaken and without symmetry. It took the PAW files Si and Ga_d, and our own optimiser moved the atoms. Any Bader charges are critic2's, on VASP's grid, and any moments are within the PAW spheres. The plane waves had a cutoff of 350 eV, with Gaussian smearing of 0.01 eV, and energies are taken to zero width. The k-mesh was 2×2×1, shifted off Γ. Each final structure was run with and without spin, unless it had closed shells and a gap of over 0.4 eV, and the lower state kept. HSE06 and PBEsol repeated the main sites as single points on r²SCAN's structures, at 350 and 350 eV. The structures were scaled by 0.999 for PBEsol, which brings the pure host to that functional's own volume. HSE06 began from r²SCAN's spin, at the one k-point (¼, ¼, ¼) and with a coarser grid for the orbitals, and its energies add r²SCAN's change from those to its own mesh and grid. There is no spin–orbit coupling, and no vibration or temperature. Neighbours are listed out to 2.87 Å, or to 1.22 times the nearest one's distance if that is more. The clean fault's and the perfect crystal's values are from smaller cells, with their own meshes and cutoffs. VASP's warning BRMIX is harmless where it comes from starting a charged cell with neutral atoms' densities.", "known_errors": "No segregation energy has been checked against a measurement. Wider or longer cells moved ten guests' energies by 0.003 eV (3%) on average, and at most by 0.019. A search with about three times the starts, and harder shakes, changed one of 32 cases drawn at random by over 0.01 eV: an interstitial H, by 0.08. None of those guests had a lone pair. Any checks and tests that are quoted were made in another program, our DFT code, on like cells. On 33 cases in semiconductors, the two programs' segregation energies differed on average by 0.005 eV (2%) in r²SCAN and 0.004 (2%) in HSE06, and at most by 0.04 of 1.5 eV.", "segregation_energy_on_the_site_nearest_the_fault's_middle_eV": {"r2SCAN": -0.024, "HSE06": -0.026, "PBEsol": -0.021}, "agreement": "The methods agree on the sign. They span 0.005, or 21% of their mean size.", "sites": [{"height_ang": -1.19, "segregation_energy_eV": {"r2SCAN": -0.024, "HSE06": -0.026, "PBEsol": -0.021}, "r2SCAN": {"without_the_guest": {"stacking": "hexagonal", "neighbours_ang": "3 Si at 2.356, 1 Si at 2.374"}, "neighbours_ang": "3 Si at 2.378, 1 Si at 2.398", "move_off_the_site_ang": 0.0, "bader_charge_e": 0.1, "gap_on_a_mesh_that_misses_the_band_edges_eV": 0.7}}, {"height_ang": -1.97, "segregation_energy_eV": {"r2SCAN": -0.003, "HSE06": -0.003, "PBEsol": -0.001}, "r2SCAN": {"without_the_guest": {"stacking": "cubic", "neighbours_ang": "4 Si at 2.356"}, "neighbours_ang": "3 Si at 2.379, 1 Si at 2.381", "move_off_the_site_ang": 0.0, "bader_charge_e": 0.1, "gap_on_a_mesh_that_misses_the_band_edges_eV": 0.7}}, {"height_ang": -4.33, "segregation_energy_eV": {"r2SCAN": -0.001}, "r2SCAN": {"without_the_guest": {"stacking": "cubic", "neighbours_ang": "4 Si at 2.355"}, "neighbours_ang": "4 Si at 2.376", "move_off_the_site_ang": 0.01, "bader_charge_e": 0.1, "gap_on_a_mesh_that_misses_the_band_edges_eV": 0.74}}, {"height_ang": -5.11, "segregation_energy_eV": {"r2SCAN": 0.002}, "r2SCAN": {"without_the_guest": {"stacking": "cubic", "neighbours_ang": "4 Si at 2.355"}, "neighbours_ang": "4 Si at 2.376", "move_off_the_site_ang": 0.0, "bader_charge_e": 0.1, "gap_on_a_mesh_that_misses_the_band_edges_eV": 0.74}}, {"height_ang": -7.47, "segregation_energy_eV": {"r2SCAN": -0.001}, "r2SCAN": {"without_the_guest": {"stacking": "cubic", "neighbours_ang": "4 Si at 2.355"}, "neighbours_ang": "3 Si at 2.375, 1 Si at 2.380", "move_off_the_site_ang": 0.0, "bader_charge_e": 0.1, "gap_on_a_mesh_that_misses_the_band_edges_eV": 0.76}}, {"height_ang": 8.25, "role": "the reference", "stands_at_eV": 0.0, "r2SCAN": {"without_the_guest": {"stacking": "cubic", "neighbours_ang": "4 Si at 2.355"}, "neighbours_ang": "4 Si at 2.376", "move_off_the_site_ang": 0.0, "bader_charge_e": 0.1, "gap_on_a_mesh_that_misses_the_band_edges_eV": 0.76}}], "clean_fault_r2SCAN": {"energy_mJ_per_m2": 19.0, "expansion_along_the_normal_ang": 0.017, "volume_for_each_site_ang3": 20.14}, "perfect_crystal_r2SCAN": {"space_group": "Fd-3m (227)", "unstrained_cell_to_which_the_indices_refer": {"a_ang": 5.44, "b_ang": 5.44, "c_ang": 5.44, "alpha": 90.0, "beta": 90.0, "gamma": 90.0}, "bulk_modulus_at_fixed_shape_and_sites_GPa": 98, "unstrained_gap_on_its_own_denser_mesh_eV": 0.78}, "structures_r2SCAN": {"about": "The atoms are those nearest the guest, in Å from it, with z along the fault's normal.", "cell_ang": [[11.54, -6.663, 0.0], [0.0, 13.325, 0.0], [0.0, 0.0, 37.723]], "at_a_height_of_-1.19_ang": ["Ga 0.000 0.000 0.000", "Si 1.941 1.121 -0.796", "Si -1.941 1.121 -0.795", "Si 0.000 -2.242 -0.795", "Si 0.000 0.000 2.398", "Si 3.853 0.017 -0.015", "Si 1.912 -3.346 -0.015", "Si -1.941 3.329 -0.015", "Si 1.938 1.119 -3.137", "Si 1.941 3.329 -0.015", "Si 0.000 -2.238 -3.137", "Si -1.912 -3.346 -0.015", "Si -1.939 1.119 -3.137", "Si -3.854 0.017 -0.014", "Si 1.914 1.105 3.173", "Si 0.000 -2.211 3.173", "Si -1.915 1.105 3.173"], "at_the_reference": ["Ga 0.000 0.000 0.000", "Si 1.941 1.120 -0.788", "Si -1.941 1.120 -0.789", "Si 0.000 -2.241 -0.789", "Si 0.000 0.000 2.379", "Si 1.939 1.120 -3.132", "Si 0.000 -2.239 -3.132", "Si -1.939 1.120 -3.132", "Si -1.914 -1.105 3.154", "Si 1.939 3.328 -0.010", "Si 3.852 0.015 -0.010", "Si -1.913 -3.344 -0.010", "Si 1.915 -1.105 3.154", "Si 1.913 -3.344 -0.010", "Si -3.852 0.015 -0.010", "Si 0.000 2.211 3.154", "Si -1.939 3.329 -0.010"]}, "run_times": ["r²SCAN relaxation of the perfect crystal, in VASP (2 atoms): 40 s on 16 vCPUs (AMD EPYC).", "r²SCAN relaxation of a fault, with single points of it and of the perfect crystal, in VASP (24 atoms): 175 s on 32 vCPUs (Intel Xeon).", "a search of a guest's sites and forms on the learned potential PET-MAD (288 atoms): 114 s on 16 vCPUs (AMD EPYC).", "r²SCAN runs of the wide cell without a guest, in VASP, 2 runs (288 atoms): 1,026 to 2,987 s each on 32 vCPUs (AMD EPYC).", "r²SCAN relaxation and single point of a guest at one site, in VASP, 6 runs (288 atoms): 3,658 to 6,952 s each on 32 vCPUs (AMD EPYC, Intel Xeon).", "HSE06 single points on r²SCAN's structures, in VASP, 3 runs (288 atoms): 2,313 to 3,617 s each on 32 vCPUs (AMD EPYC).", "PBEsol search for the perfect crystal's volume, in VASP (2 atoms): 10 s on 16 vCPUs (Intel Xeon).", "PBEsol single points on r²SCAN's structures, in VASP, 3 runs (288 atoms): 550 to 689 s each on 32 vCPUs (AMD EPYC, Intel Xeon)."]}